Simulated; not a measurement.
{"material": "amorphous La₅₆Si₃₅Ti₉ oxide", "family": "silicate, aluminate and oxynitride glasses", "design": {"Al": 0, "Mg": 0, "Sr": 0, "La": 56, "Y": 0, "Sc": 0, "Ta": 0, "Ti": 9, "nitrogen": 0}, "nominal_atomic_percent": {"La": 20.59, "Si": 12.87, "Ti": 3.31, "O": 63.23}, "method": "One small cell of this glass, which a learned potential quenched from the melt. r²SCAN in the DFT code relaxed the atoms without spin, in a cell whose volume the potential had set, and HSE06 was run on the result. A gap lies between a cell's highest filled and lowest empty levels at Γ, so tail and defect states count. The formation energy is from the elements' crystals and O₂ and N₂ molecules, with no correction. The quench is many orders of magnitude faster than any real melt's, and the glass has no hydrogen or pores, so a deposited film may be denser or lighter. This composition may crystallise or unmix when it is really melted.", "check_against_measurements": "None of these values has been checked against measurements.", "atoms_in_the_cell": {"La": 16, "O": 50, "Si": 10, "Ti": 3}, "shows_crystalline_order": false, "formation_energy_ev_per_atom": -3.432, "r2scan_gap_ev": 3.815, "hse06_gap_ev": 5.066, "relaxation": {"converged": true, "steps": 8, "energy_change_ev": -0.139, "largest_force_left_ev_per_angstrom": 0.041}, "structure_from_the_learned_potential": {"cubic_cell_side_angstrom": 10.529, "positions_angstrom": {"La": [[4.757, 9.047, 0.475], [4.994, 5.102, 4.438], [1.096, 10.233, 7.067], [6.031, 0.771, 4.461], [8.386, 3.098, 3.218], [6.665, 3.513, 7.224], [9.448, 1.374, 10.087], [2.161, 0.972, 2.376], [1.452, 6.494, 9.451], [9.038, 6.566, 5.542], [0.111, 3.717, 7.213], [8.351, 8.038, 9.998], [1.61, 7.489, 2.564], [6.234, 4.881, 0.775], [5.323, 8.076, 7.02], [3.132, 2.04, 9.177]], "O": [[6.737, 0.761, 10.483], [8.269, 0.606, 3.481], [1.755, 3.255, 5.145], [0.463, 8.824, 9.194], [6.987, 10.195, 6.581], [7.052, 5.425, 2.903], [0.424, 1.695, 8.339], [7.934, 5.588, 9.723], [7.895, 1.961, 8.398], [2.642, 1.432, 6.706], [9.593, 9.286, 6.083], [5.307, 5.495, 7.129], [3.016, 5.884, 6.084], [8.749, 3.808, 0.888], [7.851, 7.811, 7.371], [4.329, 4.521, 2.241], [3.895, 7.126, 3.685], [5.281, 3.018, 10.242], [6.539, 7.062, 4.79], [8.65, 7.99, 3.181], [2.741, 10.173, 8.968], [2.56, 5.819, 0.833], [10.423, 4.433, 9.427], [8.983, 9.821, 0.931], [5.243, 1.386, 8.002], [5.952, 9.193, 9.014], [2.462, 3.059, 0.933], [1.122, 0.432, 0.288], [6.32, 2.343, 2.074], [2.821, 4.312, 8.25], [4.613, 9.379, 5.18], [2.343, 8.496, 0.416], [0.629, 6.217, 7.11], [6.852, 2.872, 4.957], [1.816, 4.728, 2.972], [0.326, 2.474, 3.03], [6.489, 7.346, 1.038], [4.319, 0.836, 0.859], [10.083, 4.496, 4.451], [9.991, 6.397, 0.524], [2.265, 8.344, 6.536], [8.596, 10.005, 8.549], [3.664, 6.791, 8.517], [4.301, 3.401, 5.943], [8.617, 4.64, 6.719], [5.77, 8.977, 2.912], [3.645, 1.597, 4.185], [0.483, 9.7, 2.947], [3.242, 9.388, 2.796], [0.878, 6.985, 4.694]], "Si": [[1.618, 9.631, 10.023], [2.817, 4.447, 1.647], [4.353, 8.683, 3.748], [9.301, 5.017, 10.446], [3.722, 5.465, 7.553], [1.706, 6.922, 6.072], [8.324, 9.353, 7.054], [5.67, 1.765, 0.709], [3.145, 2.379, 5.522], [0.85, 3.755, 3.861]], "Ti": [[9.229, 9.756, 2.718], [6.651, 0.492, 8.549], [6.959, 7.342, 2.98]]}}, "structure_relaxed_by_dft": {"cubic_cell_side_angstrom": 10.529, "positions_angstrom": {"La": [[4.786, 9.079, 0.471], [5.009, 5.07, 4.422], [1.105, 10.192, 7.016], [6.044, 0.782, 4.442], [8.412, 3.079, 3.203], [6.663, 3.516, 7.251], [9.469, 1.368, 10.037], [2.146, 0.971, 2.357], [1.468, 6.479, 9.471], [9.051, 6.6, 5.581], [0.126, 3.734, 7.187], [8.314, 8.026, 9.984], [1.652, 7.5, 2.571], [6.228, 4.878, 0.758], [5.278, 8.1, 7.008], [3.1, 2.057, 9.19]], "O": [[6.626, 0.661, 10.492], [8.295, 0.614, 3.483], [1.772, 3.315, 5.18], [0.506, 8.833, 9.143], [6.991, 10.201, 6.588], [7.015, 5.412, 2.895], [0.368, 1.669, 8.305], [7.922, 5.575, 9.707], [7.84, 1.953, 8.439], [2.601, 1.477, 6.737], [9.576, 9.284, 6.08], [5.319, 5.503, 7.153], [3.035, 5.881, 6.07], [8.759, 3.819, 0.881], [7.856, 7.811, 7.379], [4.319, 4.469, 2.256], [3.931, 7.132, 3.649], [5.285, 2.988, 10.223], [6.517, 7.063, 4.802], [8.63, 7.962, 3.211], [2.782, 10.183, 8.963], [2.597, 5.845, 0.869], [10.42, 4.418, 9.413], [8.98, 9.808, 0.96], [5.247, 1.366, 7.972], [5.964, 9.134, 9.013], [2.425, 3.087, 0.905], [1.136, 0.427, 0.258], [6.347, 2.323, 2.049], [2.825, 4.341, 8.266], [4.613, 9.398, 5.158], [2.347, 8.501, 0.402], [0.64, 6.248, 7.112], [6.869, 2.879, 4.949], [1.805, 4.733, 2.972], [0.359, 2.46, 3.088], [6.49, 7.343, 1.045], [4.272, 0.867, 0.923], [10.075, 4.483, 4.476], [9.985, 6.401, 0.487], [2.321, 8.331, 6.515], [8.606, 10.007, 8.552], [3.661, 6.807, 8.503], [4.331, 3.378, 5.974], [8.613, 4.668, 6.757], [5.789, 8.989, 2.918], [3.601, 1.603, 4.2], [0.458, 9.715, 2.955], [3.244, 9.392, 2.801], [0.895, 7.004, 4.689]], "Si": [[1.644, 9.631, 9.992], [2.812, 4.449, 1.655], [4.368, 8.692, 3.735], [9.295, 5.015, 10.421], [3.733, 5.475, 7.55], [1.727, 6.917, 6.066], [8.322, 9.358, 7.07], [5.646, 1.75, 0.713], [3.142, 2.393, 5.541], [0.861, 3.769, 3.887]], "Ti": [[9.216, 9.744, 2.738], [6.629, 0.485, 8.546], [6.947, 7.333, 2.991]]}}, "run_times": ["a learned potential's quench at 7 K/ps in LAMMPS, 4 melts to a run, 4 runs (397 to 400 atoms): 3,606 to 3,753 s each on 4 vCPUs (AMD EPYC).", "a learned potential's quench of 6 small cells in LAMMPS (79 atoms): 204 s on 4 vCPUs (AMD EPYC).", "r²SCAN relaxation, 6 runs (76 to 79 atoms): 33 to 76 s each on 16 vCPUs (AMD EPYC).", "r²SCAN single point, 6 runs (76 to 79 atoms): 7 to 14 s each on 16 vCPUs (AMD EPYC).", "HSE06 single point, 6 runs (76 to 79 atoms): 52 to 107 s each on 16 vCPUs (AMD EPYC)."]}